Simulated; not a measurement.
{"series": "Wet etching by H₃O⁺ (hydrolysis), with 3 further water molecules: Si–OSiH₃, with OSiH₃ or H on the centre", "what_changes": "the number of H groups on the centre", "about": "These values are gathered from the members' own records, and the series may have further members that aren't given here. A pair of members is compared in the methods that have both. The methods disagree on it if two put it in opposite orders, each by more than any stated margin, and it's otherwise too close to tell if one is within that margin. Signs are counted likewise. A percentage is null where the mean size is within the margin. Agreement between methods doesn't show that they're right.", "quantities": [{"quantity": "the free-energy barrier at 25 °C, in kJ/mol, as the largest rise from the separate reactants, their complex or an intermediate", "methods_and_checks": ["Each cluster is a free molecule, whose name gives the bond that breaks after a dash, or as atoms 1 and 2 of its SMILES, and one step's rate isn't a film's etch rate. The functionals' values are def2-TZVPD single points by PySCF 2.15.1, in SMD water unless another continuum is named, on B3LYP-D4's structures, which a learned potential proposed, and with B3LYP-D4's vibrations. Any CCSD(T) is Psi4 1.11's DLPNO, with MP2's correction to the basis limit and ωB97M-V's solvation. The separate reactants are the cluster alone, and the etchant with its waters, each at 1 mol/L but for water, which is pure. Every method's barrier is along the path whose top is the lowest found by ωB97M-V, though it may start from a minimum beside that path, and every method's highest free energy is on that same path, which needn't be the lowest by the other methods. These calculations missed their check against measurements. ωB97M-V's barriers are 13 kJ/mol (17%) off on average for molecules in water, and order 49 of 53 clearly different pairs rightly, but its differences are about as far off as the measured ones are large. Against films' etch rates it's 27 kJ/mol (30%) off for Si, Ge and their compounds, and 44 (54%) too low for metals' oxides. It orders only 24 of 35 clear pairs of films rightly, and wrongly makes nitride faster than silica in dilute HF, and Ge slower than Si in H₂O₂.", "H₃O⁺ has to stay beside the bond, and one of its own few waters attacks, so its barrier is probably higher than in a bath. ", "Water's own path also runs in such a bath, so a barrier above water's doesn't mean that this etchant slows the step."], "members": [{"member": "Si(OSiH₃)₃–OSiH₃", "note": "Associative. Its record lists a doubt.", "PBE0-D3(BJ)": 100.8, "r²SCAN-D4": 98.8, "LC-ωPBE-D3(BJ)": 97.9, "ωB97M-V in C-PCM": 109.3}, {"member": "SiH(OSiH₃)₂–OSiH₃", "note": "Associative.", "PBE0-D3(BJ)": 89.0, "r²SCAN-D4": 86.0, "LC-ωPBE-D3(BJ)": 89.2, "ωB97M-V in C-PCM": 91.4}, {"member": "SiH₂(OSiH₃)–OSiH₃", "note": "Associative.", "PBE0-D3(BJ)": 79.6, "r²SCAN-D4": 77.3, "LC-ωPBE-D3(BJ)": 81.0, "CCSD(T)": 89.0, "ωB97M-V in C-PCM": 81.4}, {"member": "SiH₃–OSiH₃", "note": "Associative.", "PBE0-D3(BJ)": 71.5, "r²SCAN-D4": 71.6, "LC-ωPBE-D3(BJ)": 73.8, "CCSD(T)": 78.3, "ωB97M-V in C-PCM": 82.3}]}, {"quantity": "the path's highest free energy above the separate reactants at 25 °C, in kJ/mol", "methods_and_checks": ["Each cluster is a free molecule, whose name gives the bond that breaks after a dash, or as atoms 1 and 2 of its SMILES, and one step's rate isn't a film's etch rate. The functionals' values are def2-TZVPD single points by PySCF 2.15.1, in SMD water unless another continuum is named, on B3LYP-D4's structures, which a learned potential proposed, and with B3LYP-D4's vibrations. Any CCSD(T) is Psi4 1.11's DLPNO, with MP2's correction to the basis limit and ωB97M-V's solvation. The separate reactants are the cluster alone, and the etchant with its waters, each at 1 mol/L but for water, which is pure. Every method's barrier is along the path whose top is the lowest found by ωB97M-V, though it may start from a minimum beside that path, and every method's highest free energy is on that same path, which needn't be the lowest by the other methods. These calculations missed their check against measurements. ωB97M-V's barriers are 13 kJ/mol (17%) off on average for molecules in water, and order 49 of 53 clearly different pairs rightly, but its differences are about as far off as the measured ones are large. Against films' etch rates it's 27 kJ/mol (30%) off for Si, Ge and their compounds, and 44 (54%) too low for metals' oxides. It orders only 24 of 35 clear pairs of films rightly, and wrongly makes nitride faster than silica in dilute HF, and Ge slower than Si in H₂O₂.", "H₃O⁺ has to stay beside the bond, and one of its own few waters attacks, so its barrier is probably higher than in a bath. ", "Water's own path also runs in such a bath, so a barrier above water's doesn't mean that this etchant slows the step."], "members": [{"member": "Si(OSiH₃)₃–OSiH₃", "PBE0-D3(BJ)": 100.8, "r²SCAN-D4": 98.8, "LC-ωPBE-D3(BJ)": 97.9, "ωB97M-V in C-PCM": 109.3}, {"member": "SiH(OSiH₃)₂–OSiH₃", "PBE0-D3(BJ)": 89.0, "r²SCAN-D4": 86.0, "LC-ωPBE-D3(BJ)": 89.2, "ωB97M-V in C-PCM": 91.4}, {"member": "SiH₂(OSiH₃)–OSiH₃", "PBE0-D3(BJ)": 79.6, "r²SCAN-D4": 77.3, "LC-ωPBE-D3(BJ)": 81.0, "CCSD(T)": 89.0, "ωB97M-V in C-PCM": 81.4}, {"member": "SiH₃–OSiH₃", "PBE0-D3(BJ)": 71.5, "r²SCAN-D4": 71.6, "LC-ωPBE-D3(BJ)": 73.8, "CCSD(T)": 78.3, "ωB97M-V in C-PCM": 82.3}]}]}